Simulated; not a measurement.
{"formula": "Y2Ni9In", "space_group": "Cmmm", "property": "magnetic ordering temperature, exchange couplings and magnons", "method": {"name": "r²SCAN linear response, with a classical Monte Carlo", "program": "The DFT code and UppASD 6.0.2"}, "notes": ["The spins are turned slightly, with all the electrons free to relax, and the energy is mapped on E = −Σ J e·e over pairs of unit vectors, so a positive J favours parallel spins.", "The Curie–Weiss temperature is much rougher than an ordering temperature, and can have the wrong sign where couplings compete.", "A coupling's neighbours are the number of such pairs that an atom of its first site has, on average.", "An element's sites are numbered as they come in the structure."], "caution": "Some of these results are doubtful; see the notes after them.", "structure": {"cell": {"a": 4.836, "b": 8.744, "c": 8.028}, "sites": [["Y", "4k", 0, 0, 0.2264], ["Ni", "2b", 0.5, 0, 0], ["Ni", "4e", 0.25, 0.25, 0], ["Ni", "4f", 0.25, 0.25, 0.5], ["Ni", "8n", 0, 0.3188, 0.244], ["In", "2c", 0.5, 0, 0.5]], "relaxed_in": "r²SCAN", "starting_structure": "a guess, made by putting other elements into a structure that a learned potential had relaxed, and scaling its cell"}, "values": {"curie_temperature_K": 100, "mean_field_temperature_K": 156, "curie_weiss_temperature_K": 149, "model_keeps_the_order": true, "magnon_bandwidth_meV": 466, "mean_spins_with_what_they_induce_μB": {"Ni1": 0.38, "Ni2": 0.32, "Ni3": 0.17, "Ni4": 0.17}, "chief_couplings": [{"pair": "Ni2–Ni4", "distance_Å": 2.38, "neighbours": 4, "J_meV": 3.5}, {"pair": "Ni2–Ni2", "distance_Å": 2.42, "neighbours": 2, "J_meV": 7.1}, {"pair": "Ni3–Ni3", "distance_Å": 2.42, "neighbours": 2, "J_meV": 1.6}, {"pair": "Ni3–Ni4", "distance_Å": 2.46, "neighbours": 4, "J_meV": 1.7}, {"pair": "Ni1–Ni2", "distance_Å": 2.5, "neighbours": 4, "J_meV": 8.1}, {"pair": "Ni1–Ni4", "distance_Å": 2.52, "neighbours": 4, "J_meV": 3.8}, {"pair": "Ni1–Ni4", "distance_Å": 4.18, "neighbours": 8, "J_meV": 1.1}]}, "ground_state": {"method": "r²SCAN", "program": "dft", "energy_above_hull_meV_per_atom": 43, "magnetic_order": "ferromagnetic"}, "notes_on_the_results": {"notes": ["In this calculation it is a metal. The moment on Y (0.10 μB) counts as induced, and not as a spin. Induced moments are by Hirshfeld's partitioning.", "All of one atom's couplings add up to: Ni1 +60.3, Ni2 +51.7, Ni3 +13.5, Ni4 +21.7 meV. The model fades them out between 12 and 24 Å, and each sum is of the faded ones, though the chief couplings are given whole.", "In the model this order is stable against every small turn, so no spiral, canting or other order lies lower.", "Near its ordering temperature its more weakly coupled spins have lost most of their order, which loosens the ties among the rest. So that temperature is from a second Monte Carlo, on a larger sample that is shaped for the stiffness left there. It is only an estimate, and may be the temperature at which the order spreads across one of that sample's layers. Moments this small change their size as they turn, which the model leaves out, so the temperatures may be wrong by a factor of two or more.", "The magnons are from linear spin-wave theory without anisotropy, and the stiffness D of ħω = Dq² is 509 meV Å², the geometric mean of three principal values that run from 270 to 990. That is an exchange stiffness A of 2.4 pJ/m. But the long waves depend too much on distant couplings for that to be given as a value. The higher magnons would be broadened by the electrons' spin flips. The model holds these small moments at a fixed size, so its magnons may be far off.", "The response is on a k-mesh of 600 points, with a smearing of 0.1 eV.", "A metal's distant couplings converge slowly. In our test on 142 metals of up to 16 atoms, by the force theorem, a k-mesh 1.5 times as fine, with the couplings faded out by 36 Å, changed the mean-field temperature by a median 1%. It changed those stiffnesses and magnon speeds that we would give as values by a median 3%, and one in ten by over 14%, and it reversed the order's stability against small turns in 9 of the metals.", "The remaining notes are on the crystal's structure and ground state.", "DFT often gives a metal weak moments that the real one lacks, so this one's may not be real."]}, "run_times": {"this_property": ["r²SCAN single point (12 atoms, 108 k-points, spin-polarised, light settings): 17 s on 4 vCPUs (Intel Xeon).", "r²SCAN single point with exchange couplings (12 atoms, 600 k-points, spin-polarised): 18 min on 16 vCPUs (Intel Xeon).", "UppASD, classical Heisenberg Monte Carlo temperature scan with the model's ground state and spin waves (9 spins and 13,806 couplings per cell, supercells of some thousands of spins): 11 min on 4 vCPUs (Intel Xeon).", "UppASD, classical Heisenberg Monte Carlo temperature scan on a larger sample (a supercell of some tens of thousands of spins): 24 min on 16 vCPUs (AMD EPYC).", "Together these used 12 vCPU-hours."]}}